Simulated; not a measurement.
{"material": "amorphous Si₅₉Y₄₁ oxynitride with 29% N", "family": "silicate, aluminate and oxynitride glasses", "design": {"Al": 0, "Mg": 0, "Sr": 0, "La": 0, "Y": 41, "Sc": 0, "Ta": 0, "Ti": 0, "nitrogen": 29}, "nominal_atomic_percent": {"Si": 22.98, "Y": 15.97, "O": 43.35, "N": 17.71}, "method": "One small cell of this glass, which a learned potential quenched from the melt. r²SCAN in the DFT code relaxed the atoms without spin, in a cell whose volume the potential had set, and HSE06 was run on the result. A gap lies between a cell's highest filled and lowest empty levels at Γ, so tail and defect states count. The formation energy is from the elements' crystals and O₂ and N₂ molecules, with no correction. The quench is many orders of magnitude faster than any real melt's, and the glass has no hydrogen or pores, so a deposited film may be denser or lighter. This composition may crystallise, unmix or lose nitrogen when it is really melted.", "check_against_measurements": "None of these values has been checked against measurements.", "atoms_in_the_cell": {"N": 14, "O": 36, "Si": 18, "Y": 14}, "shows_crystalline_order": false, "formation_energy_ev_per_atom": -2.725, "r2scan_gap_ev": 3.355, "hse06_gap_ev": 4.225, "relaxation": {"converged": true, "steps": 5, "energy_change_ev": -0.127, "largest_force_left_ev_per_angstrom": 0.044}, "structure_from_the_learned_potential": {"cubic_cell_side_angstrom": 10.226, "positions_angstrom": {"N": [[7.542, 3.217, 3.842], [0.452, 9.181, 8.694], [2.079, 2.768, 3.75], [5.711, 7.9, 6.621], [7.826, 0.623, 2.641], [4.637, 3.066, 9.155], [7.363, 2.971, 6.728], [7.251, 5.748, 5.423], [7.07, 8.573, 1.318], [4.821, 3.069, 4.272], [9.076, 1.253, 5.079], [7.29, 2.582, 9.824], [8.938, 1.288, 7.903], [6.472, 0.358, 6.308]], "O": [[8.766, 6.778, 7.467], [6.757, 5.576, 10.093], [1.093, 0.206, 6.298], [3.747, 0.569, 3.809], [9.682, 7.355, 0.222], [9.952, 6.966, 5.1], [2.125, 8.035, 6.947], [9.178, 0.003, 0.354], [7.701, 9.299, 8.622], [5.638, 2.333, 1.725], [4.577, 6.172, 4.748], [4.283, 6.857, 1.826], [2.955, 4.925, 0.526], [9.844, 2.439, 2.647], [0.321, 4.835, 0.926], [2.061, 8.57, 4.056], [5.882, 8.852, 4.019], [5.725, 4.742, 2.396], [5.092, 5.274, 7.204], [1.818, 4.698, 6.199], [9.538, 8.743, 2.641], [4.384, 7.898, 9.699], [5.186, 0.637, 10.123], [1.49, 3.711, 8.882], [9.045, 4.096, 8.744], [8.307, 5.851, 2.35], [1.267, 0.388, 2.915], [8.036, 8.476, 5.427], [1.312, 6.262, 9.094], [3.192, 2.056, 6.07], [9.471, 4.122, 5.661], [1.846, 5.941, 3.341], [1.887, 2.132, 1.078], [3.53, 9.344, 1.821], [2.985, 10.226, 8.236], [1.932, 7.895, 0.649]], "Si": [[9.108, 10.096, 8.938], [1.495, 4.831, 10.065], [5.986, 3.304, 3.09], [7.88, 4.057, 5.38], [0.801, 7.779, 9.68], [8.496, 6.942, 5.875], [3.568, 7.94, 0.887], [2.644, 9.751, 3.168], [6.428, 9.043, 5.547], [1.704, 9.484, 7.478], [8.555, 1.809, 3.537], [8.434, 9.553, 1.706], [8.146, 2.789, 8.4], [5.714, 2.208, 10.184], [5.611, 6.31, 6.026], [1.204, 2.02, 2.513], [3.48, 2.1, 4.444], [7.936, 1.258, 6.385]], "Y": [[5.197, 9.485, 8.265], [0.173, 5.231, 7.427], [2.726, 1.922, 9.393], [2.41, 6.633, 5.317], [3.457, 4.812, 2.748], [8.356, 4.271, 0.829], [5.006, 3.091, 6.79], [0.044, 6.647, 2.447], [5.717, 0.001, 2.206], [10.123, 9.373, 4.679], [4.763, 5.386, 9.472], [6.422, 6.86, 2.783], [0.939, 2.582, 5.782], [7.726, 7.39, 9.607]]}}, "structure_relaxed_by_dft": {"cubic_cell_side_angstrom": 10.226, "positions_angstrom": {"N": [[7.544, 3.231, 3.826], [0.428, 9.16, 8.672], [2.107, 2.766, 3.715], [5.702, 7.884, 6.647], [7.812, 0.663, 2.598], [4.651, 3.037, 9.137], [7.371, 2.979, 6.717], [7.252, 5.769, 5.412], [7.068, 8.578, 1.322], [4.829, 3.065, 4.267], [9.065, 1.256, 5.063], [7.307, 2.555, 9.834], [8.897, 1.272, 7.898], [6.454, 0.365, 6.316]], "O": [[8.765, 6.756, 7.483], [6.747, 5.565, 10.089], [1.083, 0.248, 6.321], [3.75, 0.552, 3.799], [9.679, 7.37, 0.251], [9.962, 6.993, 5.122], [2.132, 8.056, 6.926], [9.173, 0.008, 0.345], [7.678, 9.297, 8.63], [5.655, 2.333, 1.727], [4.567, 6.153, 4.755], [4.267, 6.853, 1.832], [2.963, 4.921, 0.52], [9.853, 2.442, 2.66], [0.322, 4.845, 0.913], [2.06, 8.566, 4.039], [5.936, 8.811, 4.044], [5.731, 4.749, 2.393], [5.116, 5.241, 7.195], [1.813, 4.695, 6.203], [9.509, 8.759, 2.657], [4.351, 7.892, 9.699], [5.187, 0.632, 10.152], [1.516, 3.733, 8.877], [9.06, 4.065, 8.747], [8.316, 5.842, 2.342], [1.271, 0.387, 2.901], [8.058, 8.512, 5.503], [1.306, 6.287, 9.099], [3.194, 2.051, 6.04], [9.478, 4.158, 5.644], [1.826, 5.894, 3.369], [1.845, 2.143, 1.058], [3.536, 9.342, 1.812], [2.98, 0.025, 8.227], [1.919, 7.901, 0.661]], "Si": [[9.081, 10.087, 8.939], [1.505, 4.85, 10.058], [5.985, 3.314, 3.081], [7.89, 4.077, 5.365], [0.785, 7.789, 9.691], [8.508, 6.961, 5.9], [3.551, 7.935, 0.894], [2.64, 9.742, 3.152], [6.434, 9.036, 5.583], [1.7, 9.501, 7.471], [8.542, 1.82, 3.528], [8.429, 9.574, 1.698], [8.146, 2.779, 8.403], [5.733, 2.187, 10.188], [5.61, 6.298, 6.019], [1.202, 2.01, 2.502], [3.497, 2.081, 4.426], [7.924, 1.269, 6.372]], "Y": [[5.211, 9.484, 8.307], [0.175, 5.235, 7.441], [2.718, 1.923, 9.398], [2.408, 6.632, 5.309], [3.45, 4.807, 2.75], [8.36, 4.251, 0.833], [5.018, 3.048, 6.79], [0.036, 6.66, 2.441], [5.73, 10.215, 2.243], [10.145, 9.363, 4.7], [4.774, 5.365, 9.452], [6.43, 6.855, 2.79], [0.95, 2.624, 5.709], [7.73, 7.391, 9.63]]}}, "run_times": ["a learned potential's quench at 7 K/ps in LAMMPS, 4 melts to a run, 4 runs (398 atoms): 3,641 to 5,373 s each on 4 vCPUs (AMD EPYC, Intel Xeon).", "a learned potential's quench of 6 small cells in LAMMPS (82 atoms): 264 s on 4 vCPUs (AMD EPYC).", "r²SCAN relaxation, 6 runs (80 to 82 atoms): 18 to 67 s each on 16 vCPUs (AMD EPYC, Intel Xeon).", "r²SCAN single point, 6 runs (80 to 82 atoms): 5 to 12 s each on 16 vCPUs (AMD EPYC, Intel Xeon).", "HSE06 single point, 6 runs (80 to 82 atoms): 13 to 27 s each on 16 vCPUs (AMD EPYC, Intel Xeon)."]}